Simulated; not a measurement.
{"material": "P2₁/c Ba₂TiO₄(10-1) on F-43m GaN(110)", "family": "junctions of semiconductors and insulators", "design": {"substrate": "GaN F-43m", "film": "Ba2TiO4", "fit": 1}, "method": "One abrupt interface between two stoichiometric slabs in vacuum, at 0 K, with the film strained to the substrate. Indices are on the axes of each space group's standard setting. Each crystal was relaxed beforehand in r²SCAN+rVV10 in VASP. The learned potential PET-MAD ranked its faces and endings, and with D3 chose the arrangement, and but for magnetic metals and some other magnets set the film's thinning and inner displacements and each slab's far face, which DFT holds as they are. r²SCAN+rVV10 in our DFT code (PAW, 480 eV, dipole correction) relaxed up to 6 Å on each side of the interface, and the same atoms of each slab alone, for up to three pairs of endings. The values are those of the pair with the highest work of separation less the cost of its two cuts, which is the potential's less what the bare slabs gain in DFT. Band edges are those of the unstrained bulk crystals in HSE06, plus any spin–orbit shift from r²SCAN in VASP, lined up by the atoms' potentials in each slab's middle, and followed to the interface along any field there.", "check_against_measurements": {"summary": "The valence offsets were compared with published measurements on 103 pairs, whatever face was measured, and the conduction offsets on 40, many of them derived from measured gaps. They were 0.91 and 0.93 eV off (root mean square). Half of the valence offsets were within 0.38 eV, but 19 missed by over 1 eV, and the worst by 3.9 eV. Sorted afterwards, those with a face that is said to be made neutral by a partly filled plane, or with a warning of a field, did no better than predicting no change, and those with a gap of over 6 eV were about 1.2 eV off. The work and the dipole are unchecked. About a fifth of the library was added after this comparison: most of its magnets, ordered alloys and semimetals, every crystal of over 24 atoms, and those with Pr, Nd or a noble gas.", "properties": {"valence offset": {"bar": "missed, with a mean error in a change of 0.92 eV, against a bar of 0.35 and 1.76 for predicting no change", "least_change_taken_as_resolved": "0.95 eV"}, "conduction offset": {"bar": "missed, with a mean error in a change of 0.70 eV, against a bar of 0.35 and 1.42 for predicting no change", "least_change_taken_as_resolved": "0.95 eV"}}}, "known_limit": "Our DFT code often warns that a k-mesh, which is shifted off Γ, lacks the crystal's symmetry. For 107 bulk crystals with that warning, the HSE06 gaps were within 0.1 eV of VASP's. Its effect on the slabs is untested.", "warnings": ["Only those faces of Ba₂TiO₄ that have small cells were tried, so it may have one of lower energy.", "Nothing tests how far the two crystals would react in time, or whether this interface could be grown. Other faces, endings or oxygen contents can give very different values."], "caution": "Some of these results are doubtful; see the notes after them.", "substrate": {"formula": "GaN", "space_group": "F-43m", "lattice_lengths_A": [4.497, 4.497, 4.497], "face": "(110)", "cells_in_the_ending": 1, "outer_planes_before_relaxing": "GaN, GaN at 1.6 Å", "on_the_relaxed_bare_face": "each element's outermost atom lies at a depth of 0.0 Å for N and 0.2 Å for Ga", "hse06_gap_eV": 3.0, "r2scan_rvv10_gap_without_spin_orbit_coupling_eV": 2.14, "spin_orbit_coupling_included": true, "bare_ionisation_energy_eV": 6.66, "bare_electron_affinity_eV": 3.66}, "film": {"formula": "Ba2TiO4", "space_group": "P2_1/c", "lattice_lengths_A": [6.095, 7.654, 11.82], "face": "(10-1)", "cells_in_the_ending": 1, "outer_planes_before_relaxing": "O₂, O₂ at 1.2 Å, Ba₄Ti₂ at 1.5 Å, O₂ at 1.8 Å (the cut goes through a plane of O₄, and leaves it partly filled, with O₂)", "on_the_relaxed_bare_face": "each element's outermost atom lies at a depth of 0.0 Å for O, 0.5 Å for Ba and 1.1 Å for Ti", "note": "The lattice lengths are the unstrained crystal's, and the bare levels the strained film's.", "hse06_gap_eV": 5.76, "r2scan_rvv10_gap_without_spin_orbit_coupling_eV": 4.77, "spin_orbit_coupling_included": true, "bare_ionisation_energy_eV": 6.09, "bare_electron_affinity_eV": 0.32}, "fit": "1 cell of Ba₂TiO₄(10-1) on 6 of GaN(110), with [010] along [1-1-1], in 85.8 Å² and 228 atoms; the film is strained by +4.9% and +1.8% in the plane and −2.6% along its normal", "values": {"valence_offset_eV": -1.9, "conduction_offset_eV": 0.86, "work_of_separation_J_per_m2": 1.48, "shortest_distance_across_A": 1.9, "interface_dipole_eV": -2.48, "alignment": "straddling (type I), with the lower conduction edge in GaN and the higher valence edge in GaN"}, "standard_errors": {}, "definitions": {"valence_offset_eV": "The film's valence edge less the substrate's.", "conduction_offset_eV": "The film's conduction edge less the substrate's.", "work_of_separation_J_per_m2": "The energy to part the interface into two relaxed slabs, with the film still strained.", "shortest_distance_across_A": "The shortest distance between an atom of the substrate and one of the film.", "interface_dipole_eV": "How far joining raises the film's levels against the substrate's, from where a common vacuum level puts them."}, "search": ["the learned potential PET-MAD, with D3's dispersion, relaxed 32 placings, and has a work of separation of 1.48 J/m² for this one", "GaN ends, before relaxing and in one cell of its face, in GaN, GaN at 1.6 Å", "Ba₂TiO₄ ends, before relaxing and in one cell of its face, in O₂, O₂ at 1.2 Å, Ba₄Ti₂ at 1.5 Å, O₂ at 1.8 Å (the cut goes through a plane of O₄, and leaves it partly filled, with O₂)"], "other_endings": [], "bonding": "shortest distance across 1.90 Å (O–Ga, the film's atom first); contacts within 1.17 times their covalent radii and 0.7 Å of both atoms' shortest: O–Ga 4.7 per nm² at 1.90–1.97 Å, Ba–N 4.7 per nm² at 2.55–3.13 Å, Ba–Ga 2.3 per nm² at 3.54–3.74 Å", "structure": {"cell_A": [[6.359, 4.497, 0.0], [-6.359, 8.993, 0.0], [0.0, 0.0, 50.4]], "symbols": "Ga N Ga N Ga N Ga N Ga N Ga N Ga N Ga N Ga N Ga N Ga N Ga N Ga N Ga N Ga N Ga N Ga N Ga N Ga N Ga N Ga N Ga N Ga N Ga N Ga N Ga N Ga N Ga N Ga N Ga N Ga N Ga N Ga N Ga N Ga N Ga N Ga N Ga N Ga N Ga N Ga N Ga N Ga N Ga N Ga N Ga N Ga N Ga N Ga N Ga N Ga N Ga N Ga N Ga N Ga N Ga N Ga N Ga N Ga N Ga N Ga N Ga N Ga N Ga N Ga N Ga N Ga N Ga N Ga N Ga N Ga N Ga N O O O O Ba Ba Ti Ti Ba Ba O O O O O O O O Ba Ba Ti Ti Ba Ba O O O O O O O O Ba Ba Ti Ti Ba Ba O O O O O O O O Ba Ba Ti Ti Ba Ba O O O O O O O O Ba Ba Ti Ti Ba Ba O O O O O O O O Ba Ba Ti Ti Ba Ba O O O O", "substrate_atoms": 144, "positions_from_the_learned_potential_A": [[-1.59, 6.96, 7.37], [0.0, 7.86, 7.14], [-3.18, 4.51, 8.7], [-1.59, 5.61, 8.74], [-1.59, 6.75, 10.35], [-3.18, 7.88, 10.33], [-3.18, 4.5, 11.92], [-1.59, 5.62, 11.92], [-1.59, 6.74, 13.51], [-3.18, 7.87, 13.51], [-0.0, 4.5, 15.1], [-1.59, 5.62, 15.1], [-1.59, 6.74, 16.69], [-0.0, 7.87, 16.69], [-3.18, 4.5, 18.28], [-1.59, 5.62, 18.28], [-1.59, 6.76, 19.85], [-3.18, 7.87, 19.85], [3.17, 9.0, 21.39], [-1.59, 5.61, 21.42], [-1.61, 6.76, 23.0], [-3.21, 7.82, 22.97], [-3.2, 4.72, 24.29], [-1.59, 5.59, 24.63], [-1.59, 11.46, 7.37], [0.0, 12.35, 7.14], [-3.18, 9.01, 8.7], [-1.59, 10.11, 8.74], [-1.59, 11.25, 10.35], [3.18, 3.38, 10.33], [-3.18, 8.99, 11.92], [-1.59, 10.12, 11.92], [-1.59, 11.24, 13.51], [3.18, 3.37, 13.51], [-0.0, 8.99, 15.1], [-1.59, 10.12, 15.1], [-1.59, 11.24, 16.69], [-0.0, 12.37, 16.69], [-3.18, 8.99, 18.28], [-1.59, 10.12, 18.28], [-1.59, 11.24, 19.88], [3.18, 3.37, 19.86], [-3.18, 9.01, 21.42], [-1.59, 10.13, 21.48], [-1.59, 11.24, 23.14], [3.2, 3.4, 23.04], [-3.19, 9.02, 24.46], [-1.62, 10.07, 24.65], [1.59, 2.47, 7.37], [3.18, 3.36, 7.14], [0.0, 0.02, 8.7], [-4.77, 10.11, 8.74], [1.59, 2.26, 10.35], [0.0, 3.38, 10.33], [0.0, 0.0, 11.92], [1.59, 1.12, 11.92], [1.59, 2.25, 13.51], [0.0, 3.37, 13.51], [-3.18, 8.99, 15.1], [1.59, 1.12, 15.1], [1.59, 2.25, 16.69], [3.18, 3.37, 16.69], [0.0, 0.0, 18.28], [1.59, 1.12, 18.28], [1.6, 2.24, 19.87], [0.0, 3.36, 19.84], [0.0, 0.0, 21.49], [1.59, 1.14, 21.45], [1.64, 2.26, 23.07], [0.01, 3.36, 22.99], [0.03, 0.21, 24.63], [1.64, 1.17, 24.61], [1.59, 6.96, 7.37], [3.18, 7.86, 7.14], [0.0, 4.51, 8.7], [1.59, 5.61, 8.74], [1.59, 6.75, 10.35], [0.0, 7.88, 10.33], [-0.0, 4.5, 11.92], [1.59, 5.62, 11.92], [1.59, 6.74, 13.51], [0.0, 7.87, 13.51], [3.18, 4.5, 15.1], [1.59, 5.62, 15.1], [1.59, 6.74, 16.69], [3.18, 7.87, 16.69], [-0.0, 4.5, 18.28], [1.59, 5.62, 18.28], [1.58, 6.74, 19.86], [-0.0, 7.87, 19.87], [0.01, 4.5, 21.38], [1.59, 5.62, 21.45], [1.6, 6.75, 23.05], [-0.01, 7.82, 23.05], [0.03, 4.74, 24.26], [1.6, 5.63, 24.65], [-4.77, 6.96, 7.37], [-3.18, 7.86, 7.14], [0.0, 9.01, 8.7], [1.59, 10.11, 8.74], [-4.77, 6.75, 10.35], [0.0, 12.38, 10.33], [-0.0, 8.99, 11.92], [1.59, 10.12, 11.92], [1.59, 11.24, 13.51], [0.0, 12.37, 13.51], [3.18, 8.99, 15.1], [1.59, 10.12, 15.1], [-4.77, 6.74, 16.69], [-3.18, 7.87, 16.69], [-0.0, 8.99, 18.28], [1.59, 10.12, 18.28], [1.58, 11.25, 19.87], [-0.0, 12.37, 19.88], [-0.02, 9.0, 21.46], [1.57, 10.11, 21.45], [1.53, 11.25, 23.07], [-0.02, 12.4, 23.13], [-0.09, 8.99, 24.6], [1.54, 10.02, 24.6], [-1.59, 2.47, 7.37], [0.0, 3.36, 7.14], [3.18, 4.51, 8.7], [4.77, 5.61, 8.74], [-1.59, 2.26, 10.35], [3.18, 7.88, 10.33], [3.18, 4.5, 11.92], [4.77, 5.62, 11.92], [4.77, 6.74, 13.51], [3.18, 7.87, 13.51], [6.36, 4.5, 15.1], [4.77, 5.62, 15.1], [-1.59, 2.25, 16.69], [-0.0, 3.37, 16.69], [3.18, 4.5, 18.28], [4.77, 5.62, 18.28], [4.77, 6.73, 19.87], [3.18, 7.85, 19.85], [3.19, 4.5, 21.45], [4.78, 5.63, 21.46], [-1.58, 2.24, 23.09], [3.19, 7.85, 22.99], [3.21, 4.6, 24.57], [4.76, 5.72, 24.71], [2.08, 3.48, 43.26], [3.94, 7.5, 43.13], [1.83, 9.56, 42.0], [0.41, 0.91, 42.6], [-4.58, 7.77, 41.82], [4.22, 5.01, 42.39], [2.5, 7.86, 42.1], [1.67, 2.16, 42.1], [-0.22, 4.59, 42.81], [-0.75, 9.06, 41.67], [1.07, 6.71, 42.22], [-3.27, 10.17, 41.51], [0.93, 3.19, 40.75], [3.17, 7.51, 40.44], [-2.42, 7.28, 40.56], [-0.23, 11.32, 40.5], [4.33, 4.54, 39.55], [0.03, 8.09, 39.31], [1.58, 5.66, 39.29], [2.2, 9.6, 39.19], [-0.55, 12.51, 39.17], [-1.53, 7.22, 39.0], [-3.39, 10.62, 38.94], [-0.95, 2.56, 38.97], [-5.44, 9.05, 38.99], [-1.23, 5.46, 38.58], [-2.54, 8.01, 37.69], [-0.87, 11.65, 37.58], [1.45, 3.48, 37.63], [3.13, 7.14, 37.52], [1.8, 9.62, 36.55], [-0.28, 1.46, 36.33], [-4.83, 8.14, 36.24], [3.97, 4.5, 36.24], [2.15, 7.87, 36.17], [1.09, 2.62, 36.06], [-1.47, 5.46, 35.99], [-0.98, 9.45, 36.01], [0.6, 6.97, 35.91], [-3.69, 10.75, 35.69], [0.69, 3.78, 34.73], [3.11, 7.95, 34.62], [-2.74, 7.49, 34.66], [-0.35, 11.67, 34.56], [4.06, 4.71, 33.58], [-0.23, 8.47, 33.37], [1.35, 5.99, 33.27], [1.84, 9.98, 33.28], [-0.72, 12.83, 33.21], [-1.78, 7.58, 33.1], [-3.6, 10.94, 33.03], [-1.16, 2.81, 33.04], [0.65, 0.48, 32.95], [-1.45, 5.82, 32.72], [-2.76, 8.32, 31.77], [-1.1, 11.96, 31.65], [1.23, 3.79, 31.7], [2.91, 7.45, 31.59], [1.65, 10.02, 30.58], [-0.46, 1.7, 30.49], [-5.05, 8.38, 30.49], [3.73, 4.83, 30.43], [1.99, 8.22, 30.19], [0.93, 2.8, 30.18], [-1.72, 5.9, 30.02], [-1.2, 9.74, 30.17], [0.44, 7.37, 29.91], [2.37, 1.69, 30.07], [0.78, 3.73, 28.62], [2.91, 8.2, 28.62], [-2.41, 8.09, 28.52], [-1.37, 11.69, 28.38], [4.18, 5.46, 28.05], [-0.12, 8.24, 26.41], [1.47, 6.1, 27.37], [1.21, 10.74, 27.02], [4.77, 4.01, 27.18], [-1.71, 7.44, 26.94], [-3.83, 10.39, 27.18], [-1.34, 3.19, 27.14], [0.13, 13.08, 26.48], [-1.26, 5.8, 27.52], [-3.23, 7.86, 25.99], [3.28, 3.61, 26.18]], "relaxed_positions_A": [[-1.59, 6.96, 7.37], [0.0, 7.86, 7.14], [-3.18, 4.51, 8.7], [-1.59, 5.61, 8.74], [-1.59, 6.75, 10.35], [-3.18, 7.88, 10.33], [-3.18, 4.5, 11.92], [-1.59, 5.62, 11.92], [-1.59, 6.74, 13.51], [-3.18, 7.87, 13.51], [0.0, 4.5, 15.1], [-1.59, 5.62, 15.1], [-1.59, 6.74, 16.69], [0.0, 7.87, 16.69], [-3.18, 4.5, 18.28], [-1.59, 5.62, 18.28], [-1.59, 6.75, 19.85], [-3.18, 7.87, 19.85], [3.17, 9.0, 21.39], [-1.59, 5.61, 21.43], [-1.61, 6.76, 23.01], [-3.21, 7.81, 22.97], [-3.2, 4.72, 24.3], [-1.6, 5.6, 24.64], [-1.59, 11.46, 7.37], [0.0, 12.35, 7.14], [-3.18, 9.01, 8.7], [-1.59, 10.11, 8.74], [-1.59, 11.25, 10.35], [3.18, 3.38, 10.33], [-3.18, 8.99, 11.92], [-1.59, 10.12, 11.92], [-1.59, 11.24, 13.51], [3.18, 3.37, 13.51], [0.0, 8.99, 15.1], [-1.59, 10.12, 15.1], [-1.59, 11.24, 16.69], [0.0, 12.37, 16.69], [-3.18, 8.99, 18.28], [-1.59, 10.12, 18.28], [-1.59, 11.24, 19.88], [3.18, 3.37, 19.87], [-3.18, 9.01, 21.43], [-1.59, 10.13, 21.48], [-1.6, 11.24, 23.15], [3.2, 3.41, 23.04], [-3.18, 9.02, 24.46], [-1.62, 10.08, 24.66], [1.59, 2.47, 7.37], [3.18, 3.36, 7.14], [0.0, 0.02, 8.7], [-4.77, 10.11, 8.74], [1.59, 2.26, 10.35], [0.0, 3.38, 10.33], [0.0, 0.0, 11.92], [1.59, 1.12, 11.92], [1.59, 2.25, 13.51], [0.0, 3.37, 13.51], [-3.18, 8.99, 15.1], [1.59, 1.12, 15.1], [1.59, 2.25, 16.69], [3.18, 3.37, 16.69], [0.0, 0.0, 18.28], [1.59, 1.12, 18.28], [1.6, 2.24, 19.87], [0.0, 3.36, 19.85], [0.0, 0.0, 21.49], [1.59, 1.13, 21.46], [1.64, 2.26, 23.08], [0.01, 3.36, 23.0], [0.04, 0.21, 24.63], [1.65, 1.17, 24.62], [1.59, 6.96, 7.37], [3.18, 7.86, 7.14], [0.0, 4.51, 8.7], [1.59, 5.61, 8.74], [1.59, 6.75, 10.35], [0.0, 7.88, 10.33], [0.0, 4.5, 11.92], [1.59, 5.62, 11.92], [1.59, 6.74, 13.51], [0.0, 7.87, 13.51], [3.18, 4.5, 15.1], [1.59, 5.62, 15.1], [1.59, 6.74, 16.69], [3.18, 7.87, 16.69], [0.0, 4.5, 18.28], [1.59, 5.62, 18.28], [1.58, 6.74, 19.86], [-0.0, 7.87, 19.87], [0.01, 4.5, 21.39], [1.59, 5.62, 21.45], [1.6, 6.76, 23.06], [-0.02, 7.83, 23.05], [0.02, 4.75, 24.27], [1.6, 5.64, 24.66], [-4.77, 6.96, 7.37], [-3.18, 7.86, 7.14], [0.0, 9.01, 8.7], [1.59, 10.11, 8.74], [-4.77, 6.75, 10.35], [0.0, 12.38, 10.33], [0.0, 8.99, 11.92], [1.59, 10.12, 11.92], [1.59, 11.24, 13.51], [0.0, 12.37, 13.51], [3.18, 8.99, 15.1], [1.59, 10.12, 15.1], [-4.77, 6.74, 16.69], [-3.18, 7.87, 16.69], [0.0, 8.99, 18.28], [1.59, 10.12, 18.28], [1.58, 11.25, 19.87], [-0.0, 12.37, 19.89], [-0.02, 9.0, 21.46], [1.57, 10.11, 21.46], [1.53, 11.25, 23.07], [-0.01, 12.39, 23.13], [-0.09, 9.0, 24.6], [1.54, 10.02, 24.61], [-1.59, 2.47, 7.37], [0.0, 3.36, 7.14], [3.18, 4.51, 8.7], [4.77, 5.61, 8.74], [-1.59, 2.26, 10.35], [3.18, 7.88, 10.33], [3.18, 4.5, 11.92], [4.77, 5.62, 11.92], [4.77, 6.74, 13.51], [3.18, 7.87, 13.51], [6.36, 4.5, 15.1], [4.77, 5.62, 15.1], [-1.59, 2.25, 16.69], [0.0, 3.37, 16.69], [3.18, 4.5, 18.28], [4.77, 5.62, 18.28], [4.77, 6.73, 19.87], [3.18, 7.85, 19.85], [3.19, 4.5, 21.45], [4.78, 5.63, 21.47], [-1.58, 2.24, 23.09], [3.19, 7.85, 23.0], [3.21, 4.6, 24.56], [4.76, 5.72, 24.72], [2.09, 3.47, 43.24], [3.96, 7.49, 43.12], [1.85, 9.55, 41.99], [0.43, 0.9, 42.59], [-4.56, 7.76, 41.81], [4.24, 5.0, 42.37], [2.52, 7.85, 42.09], [1.68, 2.14, 42.09], [-0.2, 4.58, 42.8], [-0.74, 9.05, 41.66], [1.08, 6.7, 42.21], [-3.25, 10.16, 41.5], [0.95, 3.18, 40.74], [3.18, 7.5, 40.43], [-2.41, 7.27, 40.55], [-0.21, 11.31, 40.49], [4.34, 4.53, 39.54], [0.05, 8.08, 39.3], [1.6, 5.65, 39.28], [2.21, 9.59, 39.18], [-0.53, 12.5, 39.16], [-1.51, 7.21, 38.98], [-3.38, 10.61, 38.93], [-0.94, 2.55, 38.96], [-5.43, 9.04, 38.98], [-1.21, 5.45, 38.57], [-2.53, 8.0, 37.68], [-0.86, 11.64, 37.57], [1.47, 3.47, 37.62], [3.14, 7.12, 37.51], [1.82, 9.61, 36.54], [-0.26, 1.45, 36.32], [-4.81, 8.13, 36.23], [3.99, 4.49, 36.23], [2.16, 7.85, 36.16], [1.1, 2.61, 36.05], [-1.46, 5.45, 35.98], [-0.97, 9.44, 35.99], [0.62, 6.96, 35.9], [-3.67, 10.74, 35.68], [0.7, 3.77, 34.72], [3.12, 7.94, 34.61], [-2.72, 7.48, 34.65], [-0.33, 11.66, 34.55], [4.07, 4.7, 33.57], [-0.21, 8.46, 33.36], [1.36, 5.98, 33.26], [1.86, 9.97, 33.26], [-0.71, 12.82, 33.2], [-1.77, 7.57, 33.09], [-3.59, 10.93, 33.02], [-1.15, 2.8, 33.02], [0.66, 0.47, 32.94], [-1.43, 5.81, 32.71], [-2.75, 8.31, 31.75], [-1.08, 11.95, 31.64], [1.25, 3.78, 31.69], [2.92, 7.44, 31.58], [1.66, 10.03, 30.59], [-0.45, 1.71, 30.49], [-5.04, 8.36, 30.46], [3.74, 4.82, 30.42], [2.0, 8.23, 30.19], [0.95, 2.78, 30.17], [-1.73, 5.9, 30.01], [-1.19, 9.73, 30.14], [0.45, 7.37, 29.93], [2.4, 1.68, 30.09], [0.82, 3.7, 28.6], [2.91, 8.22, 28.62], [-2.43, 8.07, 28.53], [-1.39, 11.7, 28.38], [4.17, 5.47, 28.05], [-0.13, 8.24, 26.43], [1.47, 6.09, 27.38], [1.21, 10.77, 27.03], [4.75, 4.01, 27.17], [-1.72, 7.43, 26.94], [-3.8, 10.38, 27.18], [-1.32, 3.18, 27.15], [0.12, 13.07, 26.48], [-1.25, 5.79, 27.53], [-3.24, 7.87, 25.99], [3.26, 3.61, 26.18]], "largest_force_eV_per_A": 0.058}, "notes_on_the_results": {"warnings": ["Ba₂TiO₄'s bare levels, and so the dipole, are those of its partly filled plane, and may be far from a real surface's. So may the line-up, where the crystals hardly bond.", "The joined cell has rearranged, moving an atom of O in Ba₂TiO₄ by 1.9 Å, and another search could end elsewhere.", "Alone, the slab of Ba₂TiO₄ has rearranged, moving an atom of Ba by 1.4 Å. Its bare levels are that slab's, and the work is measured against it."]}, "run_times": ["structure search with the learned potential PET-MAD and D3 (228 atoms): 894 s on 16 vCPUs (AMD EPYC).", "r²SCAN+rVV10 potentials and edges of a bulk crystal in our DFT code, 2 runs (2 to 28 atoms): 6 to 15 s each on 16 vCPUs (AMD EPYC).", "HSE06 band edges of a bulk crystal in our DFT code (2 atoms): 4 s on 16 vCPUs (AMD EPYC).", "HSE06 band edges of a bulk crystal in our DFT code (28 atoms): 9 s on 60 vCPUs (AMD EPYC).", "r²SCAN+rVV10 relaxation of a slab in our DFT code, 3 runs (84 to 228 atoms): 77 to 403 s each on 16 vCPUs (AMD EPYC).", "r²SCAN+rVV10 single point of a slab in our DFT code, 3 runs (84 to 228 atoms): 63 to 303 s each on 16 vCPUs (AMD EPYC)."]}